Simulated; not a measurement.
{"material": "C2/m Ga₂O₃(100) on I4₁/amd ScPO₄(110)", "family": "junctions of semiconductors and insulators", "design": {"substrate": "ScPO4", "film": "Ga2O3", "fit": 1}, "method": "One abrupt interface between two stoichiometric slabs in vacuum, at 0 K, with the film strained to the substrate. Indices are on the axes of each space group's standard setting. Each crystal was relaxed beforehand in r²SCAN+rVV10 in VASP. The learned potential PET-MAD ranked its faces and endings, and with D3 chose the arrangement, and but for magnetic metals and some other magnets set the film's thinning and inner displacements and each slab's far face, which DFT holds as they are. r²SCAN+rVV10 in our DFT code (PAW, 480 eV, dipole correction) relaxed up to 6 Å on each side of the interface, and the same atoms of each slab alone, for up to three pairs of endings. The values are those of the pair with the highest work of separation less the cost of its two cuts, which is the potential's less what the bare slabs gain in DFT. Band edges are those of the unstrained bulk crystals in HSE06, plus any spin–orbit shift from r²SCAN in VASP, lined up by the atoms' potentials in each slab's middle, and followed to the interface along any field there.", "check_against_measurements": {"summary": "The valence offsets were compared with published measurements on 103 pairs, whatever face was measured, and the conduction offsets on 40, many of them derived from measured gaps. They were 0.91 and 0.93 eV off (root mean square). Half of the valence offsets were within 0.38 eV, but 19 missed by over 1 eV, and the worst by 3.9 eV. Sorted afterwards, those with a face that is said to be made neutral by a partly filled plane, or with a warning of a field, did no better than predicting no change, and those with a gap of over 6 eV were about 1.2 eV off. The work and the dipole are unchecked. About a fifth of the library was added after this comparison: most of its magnets, ordered alloys and semimetals, every crystal of over 24 atoms, and those with Pr, Nd or a noble gas.", "properties": {"valence offset": {"bar": "missed, with a mean error in a change of 0.92 eV, against a bar of 0.35 and 1.76 for predicting no change", "least_change_taken_as_resolved": "0.95 eV"}, "conduction offset": {"bar": "missed, with a mean error in a change of 0.70 eV, against a bar of 0.35 and 1.42 for predicting no change", "least_change_taken_as_resolved": "0.95 eV"}}}, "known_limit": "Our DFT code often warns that a k-mesh, which is shifted off Γ, lacks the crystal's symmetry. For 107 bulk crystals with that warning, the HSE06 gaps were within 0.1 eV of VASP's. Its effect on the slabs is untested.", "warnings": ["Nothing tests how far the two crystals would react in time, or whether this interface could be grown. Other faces, endings or oxygen contents can give very different values."], "substrate": {"formula": "ScPO4", "space_group": "I4_1/amd", "lattice_lengths_A": [6.562, 6.562, 5.797], "face": "(110)", "cells_in_the_ending": 1, "outer_planes_before_relaxing": "O₂, ScP at 0.8 Å, O₂ at 1.7 Å, O₂ at 2.3 Å", "on_the_relaxed_bare_face": "each element's outermost atom lies at a depth of 0.0 Å for O, 0.8 Å for P and 1.0 Å for Sc", "hse06_gap_eV": 6.71, "r2scan_rvv10_gap_without_spin_orbit_coupling_eV": 5.22, "spin_orbit_coupling_included": false, "bare_ionisation_energy_eV": 9.3, "bare_electron_affinity_eV": 2.6}, "film": {"formula": "Ga2O3", "space_group": "C2/m", "lattice_lengths_A": [12.235, 3.04, 5.807], "face": "(100)", "cells_in_the_ending": 1, "outer_planes_before_relaxing": "GaO₂, Ga at 1.0 Å, O₂ at 2.1 Å", "on_the_relaxed_bare_face": "each element's outermost atom lies at a depth of 0.0 Å for O and 0.3 Å for Ga", "note": "The lattice lengths are the unstrained crystal's, and the bare levels the strained film's.", "hse06_gap_eV": 4.17, "r2scan_rvv10_gap_without_spin_orbit_coupling_eV": 2.97, "spin_orbit_coupling_included": true, "bare_ionisation_energy_eV": 8.1, "bare_electron_affinity_eV": 3.94}, "fit": "3 cells of Ga₂O₃(100) on 2 of ScPO₄(110), with [001] along [001], in 53.8 Å² and 216 atoms; the film is strained by +1.8% and −0.2% in the plane and −0.8% along its normal", "values": {"valence_offset_eV": 1.05, "conduction_offset_eV": -1.49, "work_of_separation_J_per_m2": 0.61, "shortest_distance_across_A": 2.04, "interface_dipole_eV": -0.15, "alignment": "straddling (type I), with the lower conduction edge in Ga₂O₃ and the higher valence edge in Ga₂O₃"}, "standard_errors": {}, "definitions": {"valence_offset_eV": "The film's valence edge less the substrate's.", "conduction_offset_eV": "The film's conduction edge less the substrate's.", "work_of_separation_J_per_m2": "The energy to part the interface into two relaxed slabs, with the film still strained.", "shortest_distance_across_A": "The shortest distance between an atom of the substrate and one of the film.", "interface_dipole_eV": "How far joining raises the film's levels against the substrate's, from where a common vacuum level puts them."}, "search": ["the learned potential PET-MAD, with D3's dispersion, relaxed 32 placings, and has a work of separation of 0.59 J/m² for this one", "ScPO₄ ends, before relaxing and in one cell of its face, in O₂, ScP at 0.8 Å, O₂ at 1.7 Å, O₂ at 2.3 Å", "Ga₂O₃ ends, before relaxing and in one cell of its face, in GaO₂, Ga at 1.0 Å, O₂ at 2.1 Å"], "other_endings": [], "bonding": "shortest distance across 2.04 Å (Ga–O, the film's atom first); contacts within 1.17 times their covalent radii and 0.7 Å of both atoms' shortest: Ga–O 3.7 per nm² at 2.04 Å, O–Sc 3.7 per nm² at 2.53–2.58 Å", "structure": {"cell_A": [[3.071, 4.917, 0.0], [-7.871, 4.917, 0.0], [0.0, 0.0, 56.0]], "symbols": "O O Sc P O O O O Sc P O O O O Sc P O O O O Sc P O O O O Sc P O O O O Sc P O O O O Sc P O O O O Sc P O O O O Sc P O O O O Sc P O O O O Sc P O O O O Sc P O O O O Sc P O O O O Sc P O O O O Sc P O O O O Sc P O O O O Ga Ga O O Ga Ga O O O O Ga Ga O O Ga Ga O O O O Ga Ga O O Ga Ga O O O O Ga Ga O O Ga Ga O O O O Ga Ga O O Ga Ga O O O O Ga Ga O O Ga Ga O O O O Ga Ga O O Ga Ga O O O O Ga Ga O O Ga Ga O O O O Ga Ga O O Ga Ga O O O O Ga Ga O O Ga Ga O O O O Ga Ga O O Ga Ga O O O O Ga Ga O O Ga Ga O O", "substrate_atoms": 96, "positions_from_the_learned_potential_A": [[-3.62, 6.06, 7.26], [-1.17, 3.77, 7.25], [-5.14, 4.91, 8.27], [-1.2, 2.46, 8.04], [-4.88, 7.1, 8.93], [0.07, 2.74, 8.94], [-6.63, 5.27, 9.66], [1.83, 4.57, 9.67], [1.54, 2.46, 10.45], [3.07, 4.92, 10.5], [-0.18, 1.27, 11.33], [-4.62, 8.56, 11.33], [0.52, 3.65, 11.96], [-5.32, 6.19, 11.96], [-1.2, 2.46, 12.8], [-5.14, 4.92, 12.8], [-0.89, 4.54, 13.64], [-3.91, 5.3, 13.64], [-5.11, 7.76, 14.28], [0.31, 2.08, 14.28], [0.0, 0.0, 15.12], [1.54, 2.46, 15.12], [1.34, 3.73, 15.96], [-6.14, 6.11, 15.96], [-3.4, 6.11, 16.6], [-1.4, 3.73, 16.6], [-5.14, 4.92, 17.44], [-1.2, 2.46, 17.44], [-4.83, 7.0, 18.28], [0.03, 2.84, 18.28], [-6.64, 5.3, 18.92], [1.85, 4.54, 18.92], [1.54, 2.46, 19.76], [0.0, 0.0, 19.76], [-0.19, 1.27, 20.59], [-4.61, 8.57, 20.61], [0.53, 3.64, 21.23], [-5.33, 6.19, 21.28], [-1.2, 2.46, 22.05], [-5.14, 4.92, 22.13], [-0.9, 4.55, 22.88], [-3.89, 5.3, 22.96], [-5.08, 7.68, 23.64], [0.24, 2.08, 23.56], [2.95, 4.9, 24.41], [1.48, 2.45, 24.42], [1.32, 3.78, 25.13], [-6.32, 6.06, 25.25], [-1.22, 1.14, 7.26], [-3.57, 8.69, 7.25], [0.33, 4.91, 8.27], [-3.6, 7.37, 8.04], [-2.48, 2.19, 8.93], [-2.33, 7.65, 8.94], [-1.16, 5.27, 9.66], [-3.65, 4.57, 9.67], [-3.94, 2.46, 10.45], [-2.4, 4.92, 10.5], [-2.58, 6.19, 11.33], [-2.22, 3.64, 11.33], [-4.95, 3.65, 11.96], [0.15, 6.19, 11.96], [-3.6, 7.38, 12.8], [0.34, 4.92, 12.8], [-6.36, 4.54, 13.64], [1.56, 5.3, 13.64], [-2.71, 2.84, 14.28], [-2.09, 7.0, 14.28], [-2.4, 4.92, 15.12], [-0.86, 7.38, 15.12], [-4.13, 3.73, 15.96], [-0.67, 6.11, 15.96], [-1.0, 1.19, 16.6], [-3.8, 8.64, 16.6], [0.34, 4.92, 17.44], [-3.6, 7.38, 17.44], [-2.43, 2.08, 18.28], [-2.37, 7.76, 18.28], [-1.17, 5.3, 18.92], [-3.63, 4.54, 18.92], [-0.86, 7.38, 19.76], [-2.4, 4.92, 19.76], [-2.59, 6.18, 20.61], [-2.21, 3.64, 20.59], [-4.94, 3.65, 21.28], [0.15, 6.18, 21.22], [-3.6, 7.38, 22.11], [0.34, 4.92, 22.06], [-6.38, 4.54, 22.96], [1.57, 5.29, 22.89], [-2.65, 2.84, 23.55], [-2.13, 7.08, 23.64], [-2.28, 4.93, 24.39], [-3.88, 2.46, 24.41], [-3.93, 3.77, 25.24], [-0.65, 6.05, 25.12], [-1.33, 2.24, 48.75], [0.42, 5.05, 48.73], [-0.23, 6.92, 48.48], [-0.46, 3.64, 47.88], [-1.78, 4.45, 46.84], [-0.22, 6.94, 46.6], [1.08, 6.1, 45.61], [0.91, 2.9, 44.9], [0.22, 4.72, 44.78], [-1.14, 2.55, 44.7], [-1.83, 4.37, 42.9], [-0.57, 0.52, 42.8], [-1.25, 2.35, 42.73], [-0.99, 5.71, 41.92], [0.3, 4.85, 40.9], [-1.18, 2.47, 40.81], [-2.52, 3.25, 39.79], [0.37, 4.98, 38.98], [-0.31, 6.81, 38.91], [-1.67, 4.6, 38.82], [0.25, 4.78, 37.0], [-1.12, 2.57, 36.9], [-1.79, 4.4, 36.84], [1.1, 6.13, 36.02], [-0.24, 6.91, 35.01], [-1.72, 4.53, 34.91], [-0.43, 3.67, 33.9], [-0.62, 0.47, 33.08], [-1.29, 2.31, 33.02], [0.41, 5.01, 32.92], [-0.29, 6.83, 31.12], [0.99, 3.01, 31.05], [0.29, 4.83, 30.92], [-2.53, 3.28, 30.19], [-1.21, 2.43, 29.26], [0.35, 4.92, 28.97], [-0.96, 5.72, 27.92], [-1.19, 2.46, 27.39], [-1.81, 4.39, 26.88], [-3.09, 2.26, 27.32], [-6.58, 5.52, 48.75], [-4.83, 8.32, 48.73], [2.39, 5.28, 48.48], [-5.7, 6.92, 47.88], [0.85, 2.81, 46.84], [2.41, 5.31, 46.6], [-4.17, 9.38, 45.61], [-4.34, 6.18, 44.9], [-5.03, 8.0, 44.78], [-6.39, 5.82, 44.7], [0.79, 2.73, 42.9], [-5.82, 3.79, 42.8], [-6.5, 5.63, 42.73], [1.64, 4.07, 41.92], [-4.94, 8.13, 40.9], [-6.43, 5.75, 40.81], [0.11, 1.62, 39.79], [-4.88, 8.25, 38.98], [2.32, 5.17, 38.91], [0.95, 2.96, 38.82], [-5.0, 8.06, 37.0], [-6.36, 5.85, 36.9], [0.83, 2.76, 36.84], [-4.15, 9.4, 36.02], [2.39, 5.27, 35.01], [0.9, 2.89, 34.91], [-5.68, 6.95, 33.9], [-5.86, 3.75, 33.08], [-6.54, 5.59, 33.02], [-4.83, 8.29, 32.92], [2.35, 5.2, 31.12], [-4.27, 6.3, 31.01], [-4.95, 8.13, 30.92], [0.16, 1.64, 30.2], [-6.47, 5.68, 29.18], [-4.92, 8.23, 28.98], [1.65, 4.12, 27.92], [-6.37, 5.76, 27.26], [0.71, 2.64, 27.34], [-0.57, 0.52, 26.85], [-3.95, 3.88, 48.75], [-2.2, 6.68, 48.73], [-2.85, 8.56, 48.48], [-3.08, 5.28, 47.88], [-4.4, 6.09, 46.84], [-2.84, 8.58, 46.6], [-1.55, 7.74, 45.61], [-1.72, 4.54, 44.9], [-2.4, 6.36, 44.78], [-3.76, 4.18, 44.7], [-4.46, 6.01, 42.9], [-3.2, 2.15, 42.8], [-3.88, 3.99, 42.73], [-3.61, 7.35, 41.92], [-2.32, 6.49, 40.9], [-3.81, 4.11, 40.81], [-5.14, 4.89, 39.79], [-2.25, 6.62, 38.98], [-2.93, 8.45, 38.91], [-4.29, 6.24, 38.82], [-2.37, 6.42, 37.0], [-3.74, 4.21, 36.9], [-4.42, 6.04, 36.84], [-1.53, 7.76, 36.02], [-2.86, 8.55, 35.01], [-4.35, 6.16, 34.91], [-3.06, 5.31, 33.9], [-3.24, 2.11, 33.08], [-3.92, 3.95, 33.02], [-2.21, 6.65, 32.92], [-2.9, 8.47, 31.11], [-1.65, 4.64, 31.04], [-2.33, 6.46, 30.92], [-5.12, 4.92, 30.18], [-3.81, 4.11, 29.18], [-2.24, 6.55, 28.99], [-3.59, 7.37, 28.02], [-3.89, 4.06, 27.26], [-4.39, 5.97, 27.12], [-5.87, 3.85, 27.11]], "relaxed_positions_A": [[-3.62, 6.06, 7.26], [-1.17, 3.77, 7.25], [-5.14, 4.91, 8.27], [-1.2, 2.46, 8.04], [-4.88, 7.1, 8.93], [0.07, 2.74, 8.94], [-6.63, 5.27, 9.66], [1.83, 4.57, 9.67], [1.54, 2.46, 10.45], [3.07, 4.92, 10.5], [-0.18, 1.27, 11.33], [-4.62, 8.56, 11.33], [0.52, 3.65, 11.96], [-5.32, 6.19, 11.96], [-1.2, 2.46, 12.8], [-5.14, 4.92, 12.8], [-0.89, 4.54, 13.64], [-3.91, 5.3, 13.64], [-5.11, 7.76, 14.28], [0.31, 2.08, 14.28], [0.0, 0.0, 15.12], [1.54, 2.46, 15.12], [1.34, 3.73, 15.96], [-6.14, 6.11, 15.96], [-3.4, 6.11, 16.6], [-1.4, 3.73, 16.6], [-5.14, 4.92, 17.44], [-1.2, 2.46, 17.44], [-4.83, 7.0, 18.28], [0.03, 2.84, 18.28], [-6.64, 5.3, 18.92], [1.85, 4.54, 18.92], [1.54, 2.46, 19.76], [0.0, 0.0, 19.76], [-0.19, 1.28, 20.59], [-4.61, 8.56, 20.61], [0.53, 3.64, 21.23], [-5.33, 6.19, 21.27], [-1.2, 2.46, 22.05], [-5.14, 4.92, 22.12], [-0.9, 4.54, 22.88], [-3.89, 5.29, 22.95], [-5.08, 7.67, 23.63], [0.24, 2.08, 23.57], [2.96, 4.91, 24.41], [1.49, 2.45, 24.41], [1.34, 3.78, 25.14], [-6.31, 6.06, 25.24], [-1.22, 1.14, 7.26], [-3.57, 8.69, 7.25], [0.33, 4.91, 8.27], [-3.6, 7.37, 8.04], [-2.48, 2.19, 8.93], [-2.33, 7.65, 8.94], [-1.16, 5.27, 9.66], [-3.65, 4.57, 9.67], [-3.94, 2.46, 10.45], [-2.4, 4.92, 10.5], [-2.58, 6.19, 11.33], [-2.22, 3.64, 11.33], [-4.95, 3.65, 11.96], [0.15, 6.19, 11.96], [-3.6, 7.38, 12.8], [0.34, 4.92, 12.8], [-6.36, 4.54, 13.64], [1.56, 5.3, 13.64], [-2.71, 2.84, 14.28], [-2.09, 7.0, 14.28], [-2.4, 4.92, 15.12], [-0.86, 7.38, 15.12], [-4.13, 3.73, 15.96], [-0.67, 6.11, 15.96], [-1.0, 1.19, 16.6], [-3.8, 8.64, 16.6], [0.34, 4.92, 17.44], [-3.6, 7.38, 17.44], [-2.43, 2.08, 18.28], [-2.37, 7.76, 18.28], [-1.17, 5.3, 18.92], [-3.63, 4.54, 18.92], [-0.86, 7.38, 19.76], [-2.4, 4.92, 19.76], [-2.59, 6.19, 20.61], [-2.21, 3.64, 20.59], [-4.94, 3.65, 21.27], [0.14, 6.19, 21.22], [-3.6, 7.38, 22.1], [0.34, 4.92, 22.06], [-6.39, 4.54, 22.95], [1.57, 5.29, 22.89], [-2.64, 2.83, 23.56], [-2.13, 7.09, 23.62], [-2.29, 4.93, 24.4], [-3.89, 2.47, 24.41], [-3.94, 3.78, 25.24], [-0.68, 6.05, 25.13], [-1.33, 2.24, 48.75], [0.42, 5.05, 48.73], [-0.23, 6.93, 48.48], [-0.46, 3.64, 47.88], [-1.78, 4.45, 46.84], [-0.22, 6.95, 46.59], [1.08, 6.1, 45.61], [0.91, 2.91, 44.9], [0.22, 4.73, 44.78], [-1.14, 2.55, 44.7], [-1.83, 4.37, 42.89], [-0.57, 0.52, 42.8], [-1.25, 2.35, 42.73], [-0.98, 5.71, 41.91], [0.3, 4.86, 40.9], [-1.18, 2.47, 40.81], [-2.52, 3.26, 39.79], [0.37, 4.98, 38.98], [-0.3, 6.81, 38.91], [-1.67, 4.6, 38.81], [0.25, 4.78, 37.0], [-1.11, 2.57, 36.9], [-1.79, 4.41, 36.83], [1.1, 6.13, 36.02], [-0.24, 6.91, 35.0], [-1.72, 4.53, 34.91], [-0.43, 3.67, 33.89], [-0.62, 0.48, 33.08], [-1.29, 2.31, 33.01], [0.41, 5.01, 32.91], [-0.29, 6.82, 31.11], [0.99, 3.01, 31.04], [0.29, 4.83, 30.92], [-2.53, 3.28, 30.19], [-1.2, 2.43, 29.26], [0.35, 4.92, 28.97], [-0.96, 5.71, 27.92], [-1.19, 2.46, 27.39], [-1.81, 4.39, 26.87], [-3.09, 2.26, 27.32], [-6.58, 5.52, 48.75], [-4.83, 8.33, 48.73], [2.39, 5.29, 48.48], [-5.7, 6.92, 47.88], [0.85, 2.81, 46.84], [2.41, 5.31, 46.59], [-4.17, 9.38, 45.61], [-4.34, 6.18, 44.9], [-5.03, 8.0, 44.78], [-6.39, 5.82, 44.7], [0.79, 2.73, 42.89], [-5.82, 3.8, 42.8], [-6.5, 5.63, 42.73], [1.64, 4.07, 41.91], [-4.94, 8.13, 40.9], [-6.43, 5.75, 40.81], [0.11, 1.62, 39.79], [-4.87, 8.26, 38.98], [2.32, 5.17, 38.91], [0.95, 2.96, 38.81], [-5.0, 8.06, 37.0], [-6.36, 5.85, 36.9], [0.83, 2.77, 36.83], [-4.15, 9.4, 36.02], [2.39, 5.27, 35.0], [0.9, 2.89, 34.91], [-5.68, 6.95, 33.89], [-5.86, 3.75, 33.08], [-6.54, 5.59, 33.01], [-4.83, 8.29, 32.91], [2.35, 5.2, 31.11], [-4.27, 6.3, 31.0], [-4.95, 8.13, 30.93], [0.16, 1.64, 30.2], [-6.46, 5.68, 29.18], [-4.92, 8.24, 28.99], [1.65, 4.12, 27.92], [-6.37, 5.76, 27.26], [0.71, 2.64, 27.34], [-0.57, 0.52, 26.84], [-3.95, 3.88, 48.75], [-2.2, 6.69, 48.73], [-2.85, 8.56, 48.48], [-3.08, 5.28, 47.88], [-4.4, 6.09, 46.84], [-2.84, 8.59, 46.59], [-1.55, 7.74, 45.61], [-1.71, 4.55, 44.9], [-2.4, 6.36, 44.78], [-3.76, 4.19, 44.7], [-4.46, 6.01, 42.89], [-3.2, 2.16, 42.8], [-3.87, 3.99, 42.73], [-3.61, 7.35, 41.91], [-2.32, 6.5, 40.9], [-3.8, 4.11, 40.81], [-5.14, 4.89, 39.79], [-2.25, 6.62, 38.98], [-2.93, 8.45, 38.91], [-4.29, 6.24, 38.81], [-2.37, 6.42, 37.0], [-3.74, 4.21, 36.9], [-4.42, 6.04, 36.83], [-1.53, 7.77, 36.02], [-2.86, 8.55, 35.0], [-4.35, 6.17, 34.91], [-3.06, 5.31, 33.89], [-3.24, 2.12, 33.08], [-3.92, 3.95, 33.01], [-2.21, 6.65, 32.91], [-2.9, 8.47, 31.1], [-1.65, 4.64, 31.03], [-2.33, 6.46, 30.93], [-5.12, 4.92, 30.17], [-3.82, 4.1, 29.18], [-2.24, 6.54, 28.99], [-3.59, 7.37, 28.03], [-3.89, 4.06, 27.26], [-4.39, 5.97, 27.13], [-5.87, 3.85, 27.11]], "largest_force_eV_per_A": 0.068}, "run_times": ["structure search with the learned potential PET-MAD and D3 (216 atoms): 650 s on 16 vCPUs (AMD EPYC).", "r²SCAN+rVV10 potentials and edges of a bulk crystal in our DFT code, 2 runs (10 to 12 atoms): 5 to 6 s each on 16 vCPUs (AMD EPYC).", "HSE06 band edges of a bulk crystal in our DFT code, 2 runs (10 to 12 atoms): 10 to 14 s each on 16 vCPUs (AMD EPYC).", "r²SCAN+rVV10 relaxation of a slab in our DFT code, 3 runs (96 to 216 atoms): 60 to 402 s each on 16 vCPUs (AMD EPYC).", "r²SCAN+rVV10 single point of a slab in our DFT code, 3 runs (96 to 216 atoms): 27 to 191 s each on 16 vCPUs (AMD EPYC)."]}